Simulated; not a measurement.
{"material": "P-3m1 AgScSe₂(10-10) on Pnma SnS(100)", "family": "junctions of semiconductors and insulators", "design": {"substrate": "SnS", "film": "AgScSe2", "fit": 1}, "method": "One abrupt interface between two stoichiometric slabs in vacuum, at 0 K, with the film strained to the substrate. Indices are on the axes of each space group's standard setting. Each crystal was relaxed beforehand in r²SCAN+rVV10 in VASP. The learned potential PET-MAD ranked its faces and endings, and with D3 chose the arrangement, and but for magnetic metals and some other magnets set the film's thinning and inner displacements and each slab's far face, which DFT holds as they are. r²SCAN+rVV10 in our DFT code (PAW, 480 eV, dipole correction) relaxed up to 6 Å on each side of the interface, and the same atoms of each slab alone, for up to three pairs of endings. The values are those of the pair with the highest work of separation less the cost of its two cuts, which is the potential's less what the bare slabs gain in DFT. Band edges are those of the unstrained bulk crystals in HSE06, plus any spin–orbit shift, lined up by the atoms' potentials in each slab's middle, and followed to the interface along any field there. The spin–orbit shifts of SnS and AgScSe₂ are from r²SCAN in VASP.", "check_against_measurements": {"summary": "The valence offsets were compared with published measurements on 103 pairs, whatever face was measured, and the conduction offsets on 40, many of them derived from measured gaps. They were 0.91 and 0.93 eV off (root mean square). Half of the valence offsets were within 0.38 eV, but 19 missed by over 1 eV, and the worst by 3.9 eV. Sorted afterwards, those with a face that is said to be made neutral by a partly filled plane, or with a warning of a field, did no better than predicting no change, and those with a gap of over 6 eV were about 1.2 eV off. The work and the dipole are unchecked. About a fifth of the library was added after this comparison: most of its magnets, ordered alloys and semimetals, every crystal of over 24 atoms, and those with Pr, Nd or a noble gas.", "properties": {"valence offset": {"bar": "missed, with a mean error in a change of 0.92 eV, against a bar of 0.35 and 1.76 for predicting no change", "least_change_taken_as_resolved": "0.95 eV"}, "conduction offset": {"bar": "missed, with a mean error in a change of 0.70 eV, against a bar of 0.35 and 1.42 for predicting no change", "least_change_taken_as_resolved": "0.95 eV"}}}, "warnings": ["Nothing tests how far the two crystals would react in time, or whether this interface could be grown. Other faces, endings or oxygen contents can give very different values."], "caution": "Some of these results are doubtful; see the notes after them.", "substrate": {"formula": "SnS", "space_group": "Pnma", "lattice_lengths_A": [11.164, 3.962, 4.426], "face": "(100)", "cells_in_the_ending": 1, "outer_planes_before_relaxing": "Sn, S at 0.3 Å, S at 2.6 Å, Sn at 2.9 Å", "on_the_relaxed_bare_face": "each element's outermost atom lies at a depth of 0.0 Å for Sn and 0.4 Å for S", "hse06_gap_eV": 1.13, "r2scan_rvv10_gap_without_spin_orbit_coupling_eV": 1.05, "spin_orbit_coupling_included": true, "bare_ionisation_energy_eV": 4.7, "bare_electron_affinity_eV": 3.57}, "film": {"formula": "AgScSe2", "space_group": "P-3m1", "lattice_lengths_A": [3.885, 3.885, 6.591], "face": "(10-10)", "cells_in_the_ending": 1, "outer_planes_before_relaxing": "Se, AgSc at 1.1 Å, Se at 2.2 Å", "on_the_relaxed_bare_face": "each element's outermost atom lies at a depth of 0.0 Å for Se, 1.1 Å for Sc and 1.2 Å for Ag", "note": "The lattice lengths are the unstrained crystal's, and the bare levels the strained film's.", "hse06_gap_eV": 1.35, "r2scan_rvv10_gap_without_spin_orbit_coupling_eV": 0.91, "spin_orbit_coupling_included": true, "bare_ionisation_energy_eV": 5.76, "bare_electron_affinity_eV": 4.41}, "fit": "2 cells of AgScSe₂(10-10) on 3 of SnS(100), with [1-210] along [010], in 52.6 Å² and 104 atoms; the film is strained by +2.0% and +0.7% in the plane and −1.0% along its normal", "values": {"valence_offset_eV": -0.21, "conduction_offset_eV": 0.02, "work_of_separation_J_per_m2": 0.36, "shortest_distance_across_A": 2.84, "interface_dipole_eV": 0.86, "alignment": "between types I and II, as the two conduction edges are nearly level"}, "standard_errors": {}, "definitions": {"valence_offset_eV": "The film's valence edge less the substrate's.", "conduction_offset_eV": "The film's conduction edge less the substrate's.", "work_of_separation_J_per_m2": "The energy to part the interface into two relaxed slabs, with the film still strained.", "shortest_distance_across_A": "The shortest distance between an atom of the substrate and one of the film.", "interface_dipole_eV": "How far joining raises the film's levels against the substrate's, from where a common vacuum level puts them."}, "search": ["the learned potential PET-MAD, with D3's dispersion, relaxed 32 placings, and has a work of separation of 0.34 J/m² for this one", "SnS ends, before relaxing and in one cell of its face, in Sn, S at 0.3 Å, S at 2.6 Å, Sn at 2.9 Å", "AgScSe₂ ends, before relaxing and in one cell of its face, in Se, AgSc at 1.1 Å, Se at 2.2 Å"], "other_endings": [], "bonding": "shortest distance across 2.84 Å (Ag–Sn, the film's atom first); contacts within 1.17 times their covalent radii and 0.7 Å of both atoms' shortest: Ag–Sn 1.9 per nm² at 2.84 Å", "structure": {"cell_A": [[3.962, 0.0, 0.0], [0.0, 13.278, 0.0], [0.0, 0.0, 57.6]], "symbols": "Sn S S Sn Sn S S Sn Sn S S Sn Sn S S Sn Sn S S Sn Sn S S Sn Sn S S Sn Sn S S Sn Sn S S Sn Sn S S Sn Sn S S Sn Sn S S Sn Se Ag Sc Se Se Ag Sc Se Se Ag Sc Se Se Ag Sc Se Se Ag Sc Se Se Ag Sc Se Se Ag Sc Se Se Ag Sc Se Se Ag Sc Se Se Ag Sc Se Se Ag Sc Se Se Ag Sc Se Se Ag Sc Se Se Ag Sc Se", "substrate_atoms": 48, "positions_from_the_learned_potential_A": [[2.97, 3.97, 6.58], [0.99, 2.23, 6.95], [2.96, 4.43, 9.15], [0.98, 1.74, 9.49], [2.97, 2.77, 12.19], [0.99, 0.07, 12.54], [2.97, 2.28, 14.78], [0.99, 0.56, 15.13], [2.97, 3.87, 17.77], [0.99, 2.14, 18.12], [2.97, 4.36, 20.37], [0.99, 1.66, 20.71], [2.98, 2.72, 23.39], [1.0, 13.27, 23.83], [2.98, 2.16, 25.98], [1.0, 0.49, 26.35], [2.97, 8.39, 6.58], [0.99, 6.66, 6.95], [2.96, 8.86, 9.15], [0.98, 6.16, 9.49], [2.97, 7.2, 12.19], [0.99, 4.5, 12.54], [2.97, 6.71, 14.78], [0.99, 4.98, 15.13], [2.97, 8.3, 17.77], [0.99, 6.57, 18.12], [2.97, 8.78, 20.37], [0.99, 6.08, 20.71], [2.99, 7.14, 23.49], [1.0, 4.43, 23.72], [2.99, 6.73, 26.04], [1.01, 4.94, 26.35], [2.97, 12.82, 6.58], [0.99, 11.09, 6.95], [2.96, 0.01, 9.15], [0.98, 10.59, 9.49], [2.97, 11.62, 12.19], [0.99, 8.92, 12.54], [2.97, 11.13, 14.78], [0.99, 9.41, 15.13], [2.97, 12.72, 17.77], [0.99, 11.0, 18.12], [2.97, 13.21, 20.37], [0.99, 10.51, 20.71], [2.99, 11.54, 23.36], [1.01, 8.89, 23.8], [2.99, 11.11, 25.85], [1.01, 9.41, 26.35], [3.0, 0.72, 51.02], [1.02, 12.33, 49.78], [1.02, 2.05, 49.89], [3.0, 3.83, 49.0], [1.02, 0.84, 47.59], [3.0, 12.31, 46.65], [3.0, 2.45, 46.63], [1.02, 3.98, 45.53], [3.0, 0.93, 44.4], [1.02, 12.41, 43.3], [1.02, 2.45, 43.3], [3.0, 3.98, 42.2], [1.02, 0.93, 41.07], [3.0, 12.41, 39.97], [3.0, 2.45, 39.97], [1.02, 3.98, 38.87], [3.0, 0.93, 37.74], [1.02, 12.41, 36.64], [1.02, 2.45, 36.64], [3.0, 3.98, 35.54], [1.02, 0.93, 34.41], [3.01, 12.6, 32.95], [3.0, 2.46, 33.33], [1.02, 4.08, 32.38], [3.0, 1.09, 30.85], [1.01, 12.89, 29.06], [1.02, 2.86, 30.11], [3.0, 4.28, 29.02], [3.0, 7.36, 51.02], [1.02, 5.69, 49.78], [1.02, 8.69, 49.89], [3.0, 10.47, 49.0], [1.02, 7.48, 47.59], [3.0, 5.67, 46.65], [3.0, 9.09, 46.63], [1.02, 10.62, 45.53], [3.0, 7.57, 44.4], [1.02, 5.77, 43.3], [1.02, 9.09, 43.3], [3.0, 10.62, 42.2], [1.02, 7.57, 41.07], [3.0, 5.77, 39.97], [3.0, 9.09, 39.97], [1.02, 10.62, 38.87], [3.0, 7.57, 37.74], [1.02, 5.77, 36.64], [1.02, 9.09, 36.64], [3.0, 10.62, 35.54], [1.02, 7.57, 34.41], [3.0, 5.9, 33.36], [3.0, 9.15, 33.34], [1.02, 10.75, 32.38], [2.99, 7.79, 30.93], [1.01, 5.93, 30.26], [1.01, 9.56, 30.1], [2.99, 10.94, 29.09]], "relaxed_positions_A": [[2.97, 3.97, 6.58], [0.99, 2.23, 6.95], [2.96, 4.43, 9.15], [0.98, 1.74, 9.49], [2.97, 2.77, 12.19], [0.99, 0.07, 12.54], [2.97, 2.28, 14.78], [0.99, 0.56, 15.13], [2.97, 3.87, 17.77], [0.99, 2.14, 18.12], [2.97, 4.36, 20.37], [0.99, 1.66, 20.71], [2.98, 2.72, 23.37], [1.0, 13.26, 23.87], [2.98, 2.17, 25.98], [1.0, 0.51, 26.38], [2.97, 8.39, 6.58], [0.99, 6.66, 6.95], [2.96, 8.86, 9.15], [0.98, 6.16, 9.49], [2.97, 7.2, 12.19], [0.99, 4.5, 12.54], [2.97, 6.71, 14.78], [0.99, 4.98, 15.13], [2.97, 8.3, 17.77], [0.99, 6.57, 18.12], [2.97, 8.78, 20.37], [0.99, 6.08, 20.71], [2.98, 7.16, 23.47], [1.0, 4.43, 23.72], [2.99, 6.71, 26.03], [1.0, 4.93, 26.33], [2.97, 12.82, 6.58], [0.99, 11.09, 6.95], [2.96, 0.01, 9.15], [0.98, 10.59, 9.49], [2.97, 11.62, 12.19], [0.99, 8.92, 12.54], [2.97, 11.13, 14.78], [0.99, 9.41, 15.13], [2.97, 12.72, 17.77], [0.99, 11.0, 18.12], [2.97, 13.21, 20.37], [0.99, 10.51, 20.71], [2.98, 11.54, 23.35], [1.0, 8.9, 23.83], [2.98, 11.11, 25.87], [1.0, 9.42, 26.39], [3.0, 0.7, 51.0], [1.02, 12.32, 49.76], [1.02, 2.04, 49.88], [3.0, 3.82, 48.98], [1.02, 0.82, 47.57], [3.0, 12.29, 46.64], [3.0, 2.43, 46.61], [1.02, 3.97, 45.52], [3.0, 0.92, 44.39], [1.02, 12.4, 43.28], [1.02, 2.44, 43.29], [3.0, 3.97, 42.18], [1.02, 0.92, 41.06], [3.0, 12.4, 39.95], [3.0, 2.44, 39.95], [1.02, 3.97, 38.85], [3.0, 0.92, 37.72], [1.02, 12.4, 36.62], [1.02, 2.44, 36.62], [3.0, 3.97, 35.52], [1.02, 0.92, 34.39], [3.0, 12.59, 32.97], [3.0, 2.45, 33.32], [1.02, 4.08, 32.39], [3.0, 1.09, 30.85], [1.01, 12.92, 29.08], [1.02, 2.86, 30.11], [3.0, 4.3, 29.07], [3.0, 7.34, 51.0], [1.02, 5.68, 49.76], [1.02, 8.68, 49.88], [3.0, 10.46, 48.98], [1.02, 7.46, 47.57], [3.0, 5.65, 46.64], [3.0, 9.07, 46.61], [1.02, 10.6, 45.52], [3.0, 7.56, 44.39], [1.02, 5.76, 43.28], [1.02, 9.08, 43.29], [3.0, 10.6, 42.18], [1.02, 7.56, 41.06], [3.0, 5.76, 39.95], [3.0, 9.08, 39.95], [1.02, 10.6, 38.85], [3.0, 7.56, 37.72], [1.02, 5.76, 36.62], [1.02, 9.08, 36.62], [3.0, 10.6, 35.52], [1.02, 7.56, 34.39], [3.0, 5.91, 33.26], [3.0, 9.15, 33.32], [1.02, 10.75, 32.36], [2.99, 7.78, 30.92], [1.01, 5.97, 30.2], [1.01, 9.56, 30.07], [2.99, 10.96, 29.1]], "largest_force_eV_per_A": 0.067}, "notes_on_the_results": {"warnings": ["The comparison with measurements had no search of the whole zone, and took every spin–orbit shift from r²SCAN, so it doesn't test how the edges of SnS are found here."]}, "run_times": ["structure search with the learned potential PET-MAD and D3 (104 atoms): 141 s on 16 vCPUs (AMD EPYC).", "r²SCAN+rVV10 potentials and edges of a bulk crystal in our DFT code, 2 runs (4 to 8 atoms): 3 to 8 s each on 16 vCPUs (AMD EPYC, Intel Xeon).", "HSE06 band edges of a bulk crystal in our DFT code, 2 runs (4 to 8 atoms): 14 to 20 s each on 16 vCPUs (AMD EPYC, Intel Xeon).", "r²SCAN+rVV10 relaxation of a slab in our DFT code, 3 runs (48 to 104 atoms): 43 to 196 s each on 16 vCPUs (Intel Xeon).", "r²SCAN+rVV10 single point of a slab in our DFT code, 3 runs (48 to 104 atoms): 71 to 274 s each on 16 vCPUs (Intel Xeon).", "HSE06 band edges of SnS, at listed points and over the zone, in our DFT code (8 atoms): 13 s on 16 vCPUs (AMD EPYC).", "HSE06 band edges of AgScSe₂, at listed points and over the zone, in our DFT code (4 atoms): 13 s on 16 vCPUs (Intel Xeon)."]}